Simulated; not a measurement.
{"formula": "CaPt3Si2", "space_group": "C2/m", "property": "orbital make-up of the electronic states", "method": {"name": "r²SCAN, with Löwdin's projections of the states", "program": "our DFT code", "known_error": "In our tests on 61 crystals, our DFT code and VASP agreed within 0.05 eV on a centre and 1 point on a share nine times in ten, but another choice of orbitals often changes a share by 10 to 60% of itself, and typically moves a centre by 0.1 eV, or by 0.3 for an early metal's d and 0.7 for a metal's p."}, "notes": ["Our DFT code projects the states on free atoms' orbitals, made orthogonal by Löwdin's method, and our own script averages over energy, so counts and shares are approximate.", "A shell's centre is the mean energy of the middle 80% of its filled states, over all its element's atoms, and its marks are the means around their 10% and 90% points. Its count includes its share of the bonds, so a formally empty shell has one too.", "Energies are from the Fermi level, and states are counted down to −12 eV, or −17 for Si 3p. A shell may have gaps between its marks, so its centre is a mean and needn't be a level. Weight in a distant band can pull a mark far out, and the centre too.", "Densities of states are of both spins, and are converged to about 5%, except beside narrow peaks and in dips. Those at the Fermi level are averaged over about 0.1 eV, so beside a steep edge they take in its tail.", "The rest of the states lies in shells that aren't named, such as most elements' outer s, or in no orbital, as between the atoms. Most metals' empty p shells aren't projected on, so their neighbours' counts and shares take in part of that weight.", "The empty d shell of Ca is projected on for the shares, and not for the counts.", "The d shell of Ca is wide enough to take in part of the neighbours' states, so its weight at the Fermi level can be too high.", "These states are calculated without spin–orbit coupling, which would split Pt 5d."], "caution": "The crystal's structure or ground state is in some doubt; see the notes after the results.", "structure": {"cell": {"a": 16.087, "b": 3.965, "c": 9.886, "beta": 106.65}, "sites": [["Ca", "2a", 0, 0, 0], ["Ca", "4i", 0.157, 0, 0.698], ["Pt", "2d", 0, 0.5, 0.5], ["Pt", "4i", 0.0373, 0, 0.3232], ["Pt", "4i", 0.2216, 0, 0.3938], ["Pt", "4i", 0.3259, 0, 0.0475], ["Pt", "4i", 0.3757, 0, 0.7999], ["Si", "4i", 0.1987, 0, 0.1308], ["Si", "4i", 0.3623, 0, 0.5507], ["Si", "4i", 0.4624, 0, 0.2226]], "relaxed_in": "r²SCAN", "starting_structure": "a guess, made by putting other elements into another crystal's structure, and relaxing or resizing it with learned potentials"}, "values": {"filled_shells": {"Pt 5d": {"electrons_per_atom": 9.0, "centre_eV": -4.12, "lower_mark_eV": -6.5, "upper_mark_eV": -2.0}, "Si 3p": {"electrons_per_atom": 3.0, "centre_eV": -4.32, "lower_mark_eV": -7.4, "upper_mark_eV": -0.8}}, "states_at_the_fermi_level_per_eV_per_atom": 0.34, "mean_states_per_eV_per_atom_in_ranges_from_the_fermi_level": {"−1.5 to 0 eV": 0.36, "−0.3 to 0 eV": 0.31, "0 to 0.3 eV": 0.29, "0 to 1.5 eV": 0.32}, "shares_at_the_fermi_level_percent": {"Pt 5d": 40, "Si 3p": 33, "Ca 3d": 12, "the rest": 15}, "states_at_the_fermi_level_per_eV_per_atom_of_its_element": {"Ca 3d": 0.24, "Pt 5d": 0.27, "Si 3p": 0.33}}, "ground_state": {"method": "r²SCAN", "program": "our DFT code", "energy_above_hull_meV_per_atom": 1, "magnetic_order": "none"}, "notes_on_the_results": {"notes": ["Within 1.5 eV of the Fermi level the density of states, per eV and atom and averaged over about 0.1 eV, is highest (0.44) at +0.50 eV. Within 1.5 eV of the Fermi level it is lowest (0.26) at the upper end of that range.", "The remaining notes are on the crystal's structure and ground state.", "Learned potentials relaxed some other structures of this formula and put them higher, and DFT didn't calculate them, so one may still be lower."]}, "run_times": {"this_property": ["Our DFT code, r²SCAN single point with density of states, 2 runs (18 atoms, 324 k-points, 2,023-point k-mesh for the density of states): 77 s to 2.2 min each on 16 vCPUs (AMD EPYC).", "Of these, the runs added for the analysis of the shells (methods run: r²SCAN) used 36 vCPU-minutes.", "Of these, the runs added for the analysis of the Fermi level (methods run: r²SCAN) used 21 vCPU-minutes.", "A calculation may also rest on runs that weren't added for it."]}}